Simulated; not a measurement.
{"material": "Pbca ZnSb(010) on P4/nmm BaZrN₂(001)", "family": "junctions of semiconductors and insulators", "design": {"substrate": "BaZrN2", "film": "ZnSb", "fit": 1}, "method": "One abrupt interface between two stoichiometric slabs in vacuum, at 0 K, with the film strained to the substrate. Indices are on the axes of each space group's standard setting. Each crystal was relaxed beforehand in r²SCAN+rVV10 in VASP. The learned potential PET-MAD ranked its faces and endings, and with D3 chose the arrangement, and but for magnetic metals and some other magnets set the film's thinning and inner displacements and each slab's far face, which DFT holds as they are. r²SCAN+rVV10 in our DFT code (PAW, 480 eV, dipole correction) relaxed up to 6 Å on each side of the interface, and the same atoms of each slab alone, for up to three pairs of endings. The values are those of the pair with the highest work of separation less the cost of its two cuts, which is the potential's less what the bare slabs gain in DFT. Band edges are those of the unstrained bulk crystals in HSE06, plus any spin–orbit shift, lined up by the atoms' potentials in each slab's middle, and followed to the interface along any field there. The spin–orbit shifts of BaZrN₂ and ZnSb are from r²SCAN in VASP.", "check_against_measurements": {"summary": "The valence offsets were compared with published measurements on 103 pairs, whatever face was measured, and the conduction offsets on 40, many of them derived from measured gaps. They were 0.91 and 0.93 eV off (root mean square). Half of the valence offsets were within 0.38 eV, but 19 missed by over 1 eV, and the worst by 3.9 eV. Sorted afterwards, those with a face that is said to be made neutral by a partly filled plane, or with a warning of a field, did no better than predicting no change, and those with a gap of over 6 eV were about 1.2 eV off. The work and the dipole are unchecked. About a fifth of the library was added after this comparison: most of its magnets, ordered alloys and semimetals, every crystal of over 24 atoms, and those with Pr, Nd or a noble gas.", "properties": {"valence offset": {"bar": "missed, with a mean error in a change of 0.92 eV, against a bar of 0.35 and 1.76 for predicting no change", "least_change_taken_as_resolved": "0.95 eV"}, "conduction offset": {"bar": "missed, with a mean error in a change of 0.70 eV, against a bar of 0.35 and 1.42 for predicting no change", "least_change_taken_as_resolved": "0.95 eV"}}}, "warnings": ["Nothing tests how far the two crystals would react in time, or whether this interface could be grown. Other faces, endings or oxygen contents can give very different values."], "caution": "Some of these results are doubtful; see the notes after them.", "substrate": {"formula": "BaZrN2", "space_group": "P4/nmm", "lattice_lengths_A": [4.163, 4.163, 8.362], "face": "(001)", "cells_in_the_ending": 1, "outer_planes_before_relaxing": "BaN, Zr at 2.2 Å, N₂ at 2.9 Å", "on_the_relaxed_bare_face": "each element's outermost atom lies at a depth of 0.0 Å for Ba, 0.3 Å for N and 2.2 Å for Zr", "hse06_gap_eV": 1.98, "r2scan_rvv10_gap_without_spin_orbit_coupling_eV": 1.43, "spin_orbit_coupling_included": true, "bare_ionisation_energy_eV": 2.72, "bare_electron_affinity_eV": 0.74}, "film": {"formula": "ZnSb", "space_group": "Pbca", "lattice_lengths_A": [6.194, 7.691, 8.097], "face": "(010)", "cells_in_the_ending": 1, "outer_planes_before_relaxing": "Zn₂Sb₂, Zn₂Sb₂ at 1.5 Å", "on_the_relaxed_bare_face": "each element's outermost atom lies at a depth of 0.0 Å for Sb and 0.9 Å for Zn", "note": "The lattice lengths are the unstrained crystal's, and the bare levels the strained film's.", "hse06_gap_eV": 0.57, "r2scan_rvv10_gap_without_spin_orbit_coupling_eV": 0.43, "spin_orbit_coupling_included": true, "bare_ionisation_energy_eV": 4.58, "bare_electron_affinity_eV": 4.01}, "fit": "2 cells of ZnSb(010) on 6 of BaZrN₂(001), with [001] along [100], in 104.0 Å² and 240 atoms; the film is strained by +2.8% and +0.8% in the plane and −1.0% along its normal", "values": {"valence_offset_eV": -0.12, "conduction_offset_eV": -1.53, "work_of_separation_J_per_m2": 0.4, "shortest_distance_across_A": 3.49, "interface_dipole_eV": 1.73, "alignment": "between types I and II, as the two valence edges are nearly level"}, "standard_errors": {"valence_offset_eV": 0.2, "conduction_offset_eV": 0.2, "interface_dipole_eV": 0.2}, "definitions": {"valence_offset_eV": "The film's valence edge less the substrate's.", "conduction_offset_eV": "The film's conduction edge less the substrate's.", "work_of_separation_J_per_m2": "The energy to part the interface into two relaxed slabs, with the film still strained.", "shortest_distance_across_A": "The shortest distance between an atom of the substrate and one of the film.", "interface_dipole_eV": "How far joining raises the film's levels against the substrate's, from where a common vacuum level puts them.", "standard_errors": "Rough allowances for tied endings, a field in a slab, charge in r²SCAN's bands or a semimetal's gap on the k-mesh. They aren't statistical, and leave out the method's own error."}, "search": ["the learned potential PET-MAD, with D3's dispersion, relaxed 32 placings, and has a work of separation of 0.68 J/m² for this one", "BaZrN₂ ends, before relaxing and in one cell of its face, in BaN, Zr at 2.2 Å, N₂ at 2.9 Å", "ZnSb ends, before relaxing and in one cell of its face, in Zn₂Sb₂, Zn₂Sb₂ at 1.5 Å"], "other_endings": [], "bonding": "shortest distance across 3.49 Å (Sb–Ba, the film's atom first); contacts within 1.17 times their covalent radii and 0.7 Å of both atoms' shortest: Sb–Ba 4.8 per nm² at 3.49–3.80 Å", "structure": {"cell_A": [[8.325, 0.0, 0.0], [0.0, 12.488, 0.0], [0.0, 0.0, 60.48]], "symbols": "Ba N Zr N N Zr N Ba Ba N Zr N N Zr N Ba Ba N Zr N N Zr N Ba Ba N Zr N N Zr N Ba Ba N Zr N N Zr N Ba Ba N Zr N N Zr N Ba Ba N Zr N N Zr N Ba Ba N Zr N N Zr N Ba Ba N Zr N N Zr N Ba Ba N Zr N N Zr N Ba Ba N Zr N N Zr N Ba Ba N Zr N N Zr N Ba Ba N Zr N N Zr N Ba Ba N Zr N N Zr N Ba Ba N Zr N N Zr N Ba Ba N Zr N N Zr N Ba Ba N Zr N N Zr N Ba Ba N Zr N N Zr N Ba Zn Zn Sb Sb Sb Sb Zn Zn Zn Zn Sb Sb Sb Sb Zn Zn Zn Zn Sb Sb Sb Sb Zn Zn Zn Zn Sb Sb Sb Sb Zn Zn Zn Zn Sb Sb Sb Sb Zn Zn Zn Zn Sb Sb Sb Sb Zn Zn Zn Zn Sb Sb Sb Sb Zn Zn Zn Zn Sb Sb Sb Sb Zn Zn Zn Zn Sb Sb Sb Sb Zn Zn Zn Zn Sb Sb Sb Sb Zn Zn Zn Zn Sb Sb Sb Sb Zn Zn Zn Zn Sb Sb Sb Sb Zn Zn", "substrate_atoms": 144, "positions_from_the_learned_potential_A": [[0.01, 2.08, 6.85], [2.08, 12.48, 7.2], [2.08, 12.49, 9.17], [0.0, 12.48, 9.9], [2.08, 2.08, 9.91], [8.33, 2.08, 10.63], [0.0, 2.08, 12.62], [2.08, 0.0, 12.8], [0.0, 2.08, 15.35], [2.08, 0.0, 15.53], [2.08, 0.0, 17.52], [0.0, 0.0, 18.25], [2.08, 2.08, 18.25], [0.0, 2.08, 18.99], [0.0, 2.08, 20.98], [2.08, 0.0, 21.16], [0.0, 2.08, 23.71], [2.08, 0.0, 23.89], [2.07, 12.49, 25.89], [0.01, 12.49, 26.61], [2.08, 2.08, 26.57], [8.32, 2.1, 27.35], [0.04, 2.19, 29.3], [1.8, 12.43, 29.64], [0.01, 6.24, 6.85], [2.08, 4.16, 7.2], [2.08, 4.16, 9.17], [0.0, 4.16, 9.9], [2.08, 6.24, 9.91], [8.33, 6.24, 10.63], [0.0, 6.24, 12.62], [2.08, 4.16, 12.8], [0.0, 6.24, 15.35], [2.08, 4.16, 15.53], [2.08, 4.16, 17.52], [0.0, 4.16, 18.25], [2.08, 6.24, 18.25], [0.0, 6.24, 18.99], [0.0, 6.24, 20.98], [2.08, 4.16, 21.16], [0.0, 6.24, 23.71], [2.08, 4.16, 23.89], [2.08, 4.16, 25.89], [8.33, 4.17, 26.57], [2.09, 6.25, 26.56], [0.02, 6.25, 27.35], [8.31, 6.25, 29.3], [2.21, 4.09, 29.88], [0.01, 10.4, 6.85], [2.08, 8.32, 7.2], [2.08, 8.32, 9.17], [0.0, 8.32, 9.9], [2.08, 10.4, 9.91], [8.33, 10.41, 10.63], [0.0, 10.41, 12.62], [2.08, 8.33, 12.8], [0.0, 10.41, 15.35], [2.08, 8.33, 15.53], [2.08, 8.33, 17.52], [0.0, 8.33, 18.25], [2.08, 10.41, 18.25], [0.0, 10.41, 18.99], [0.0, 10.41, 20.98], [2.08, 8.33, 21.16], [0.0, 10.41, 23.71], [2.08, 8.33, 23.89], [2.08, 8.33, 25.89], [8.32, 8.32, 26.57], [2.08, 10.41, 26.59], [8.31, 10.39, 27.35], [8.31, 10.34, 29.29], [2.33, 8.27, 29.86], [4.17, 2.08, 6.85], [6.24, 12.48, 7.2], [6.24, 12.49, 9.17], [4.17, 12.48, 9.9], [6.24, 2.08, 9.91], [4.16, 2.08, 10.63], [4.16, 2.08, 12.62], [6.24, 0.0, 12.8], [4.16, 2.08, 15.35], [6.24, 0.0, 15.53], [6.24, 0.0, 17.52], [4.16, 0.0, 18.25], [6.24, 2.08, 18.25], [4.16, 2.08, 18.99], [4.16, 2.08, 20.98], [6.24, 0.0, 21.16], [4.16, 2.08, 23.71], [6.24, 0.0, 23.89], [6.25, 0.0, 25.9], [4.17, 12.49, 26.54], [6.25, 2.09, 26.57], [4.16, 2.07, 27.32], [4.13, 2.04, 29.26], [5.78, 0.02, 30.07], [4.17, 6.24, 6.85], [6.24, 4.16, 7.2], [6.24, 4.16, 9.17], [4.17, 4.16, 9.9], [6.24, 6.24, 9.91], [4.16, 6.24, 10.63], [4.16, 6.24, 12.62], [6.24, 4.16, 12.8], [4.16, 6.24, 15.35], [6.24, 4.16, 15.53], [6.24, 4.16, 17.52], [4.16, 4.16, 18.25], [6.24, 6.24, 18.25], [4.16, 6.24, 18.99], [4.16, 6.24, 20.98], [6.24, 4.16, 21.16], [4.16, 6.24, 23.71], [6.24, 4.16, 23.89], [6.24, 4.17, 25.89], [4.16, 4.16, 26.57], [6.25, 6.24, 26.59], [4.17, 6.25, 27.34], [4.17, 6.26, 29.27], [6.37, 4.18, 29.74], [4.17, 10.4, 6.85], [6.24, 8.32, 7.2], [6.24, 8.32, 9.17], [4.17, 8.32, 9.9], [6.24, 10.4, 9.91], [4.16, 10.41, 10.63], [4.16, 10.41, 12.62], [6.24, 8.33, 12.8], [4.16, 10.41, 15.35], [6.24, 8.33, 15.53], [6.24, 8.33, 17.52], [4.16, 8.33, 18.25], [6.24, 10.41, 18.25], [4.16, 10.41, 18.99], [4.16, 10.41, 20.98], [6.24, 8.33, 21.16], [4.16, 10.41, 23.71], [6.24, 8.33, 23.89], [6.24, 8.32, 25.89], [4.16, 8.33, 26.59], [6.24, 10.4, 26.55], [4.16, 10.43, 27.33], [4.13, 10.5, 29.28], [6.48, 8.32, 29.8], [4.98, 7.86, 52.7], [2.73, 10.98, 52.68], [6.8, 6.15, 53.63], [0.91, 9.27, 53.63], [5.23, 10.58, 52.1], [2.48, 7.45, 52.11], [7.32, 8.52, 51.96], [0.39, 5.4, 51.95], [4.89, 5.5, 49.71], [2.82, 8.62, 49.73], [6.85, 7.5, 49.54], [0.88, 10.62, 49.54], [5.04, 9.29, 48.32], [2.66, 6.18, 48.3], [7.01, 11.29, 48.17], [0.71, 8.17, 48.15], [4.87, 8.17, 45.91], [2.84, 11.29, 45.9], [6.82, 6.18, 45.76], [0.87, 9.29, 45.75], [5.07, 10.62, 44.5], [2.69, 7.52, 44.51], [7.01, 8.63, 44.35], [0.72, 5.52, 44.36], [4.89, 5.52, 42.09], [2.85, 8.63, 42.1], [6.85, 7.51, 41.95], [0.9, 10.62, 41.95], [5.04, 9.29, 40.7], [2.66, 6.18, 40.69], [7.01, 11.29, 40.55], [0.71, 8.17, 40.54], [4.87, 8.17, 38.3], [2.84, 11.29, 38.28], [6.82, 6.18, 38.15], [0.87, 9.29, 38.14], [5.05, 10.62, 36.93], [2.67, 7.5, 36.92], [6.99, 8.62, 36.73], [0.71, 5.51, 36.76], [4.55, 5.49, 34.58], [3.1, 8.59, 34.56], [6.62, 7.48, 34.32], [1.05, 10.59, 34.35], [4.99, 9.34, 32.87], [2.63, 6.18, 32.91], [6.91, 11.0, 33.71], [0.78, 7.9, 33.76], [4.98, 1.62, 52.7], [2.73, 4.73, 52.68], [6.8, 12.39, 53.63], [0.91, 3.03, 53.63], [5.23, 4.33, 52.1], [2.48, 1.21, 52.11], [7.32, 2.28, 51.96], [0.39, 11.65, 51.95], [4.89, 11.75, 49.71], [2.82, 2.38, 49.73], [6.85, 1.25, 49.54], [0.88, 4.37, 49.54], [5.04, 3.05, 48.32], [2.66, 12.42, 48.3], [7.01, 5.04, 48.17], [0.71, 1.92, 48.15], [4.87, 1.92, 45.91], [2.84, 5.05, 45.9], [6.82, 12.42, 45.76], [0.87, 3.05, 45.75], [5.07, 4.38, 44.5], [2.69, 1.27, 44.51], [7.01, 2.39, 44.35], [0.72, 11.76, 44.36], [4.89, 11.76, 42.09], [2.85, 2.39, 42.1], [6.85, 1.27, 41.95], [0.9, 4.38, 41.95], [5.04, 3.05, 40.7], [2.66, 12.42, 40.69], [7.01, 5.04, 40.55], [0.71, 1.92, 40.54], [4.87, 1.92, 38.3], [2.84, 5.05, 38.28], [6.82, 12.42, 38.15], [0.87, 3.05, 38.14], [5.05, 4.38, 36.92], [2.68, 1.26, 36.93], [6.99, 2.37, 36.71], [0.72, 11.75, 36.75], [4.63, 11.7, 34.59], [3.08, 2.37, 34.59], [6.66, 1.2, 34.28], [1.01, 4.35, 34.35], [5.0, 3.08, 32.89], [2.69, 12.47, 32.98], [6.84, 4.78, 33.79], [0.79, 1.71, 33.65]], "relaxed_positions_A": [[0.01, 2.08, 6.85], [2.08, 12.48, 7.2], [2.08, 12.49, 9.17], [0.0, 12.48, 9.9], [2.08, 2.08, 9.91], [8.33, 2.08, 10.63], [0.0, 2.08, 12.62], [2.08, 0.0, 12.8], [0.0, 2.08, 15.35], [2.08, 0.0, 15.53], [2.08, 0.0, 17.52], [0.0, 0.0, 18.25], [2.08, 2.08, 18.25], [0.0, 2.08, 18.99], [0.0, 2.08, 20.98], [2.08, 0.0, 21.16], [0.0, 2.08, 23.71], [2.08, 0.0, 23.89], [2.07, 12.48, 25.88], [0.01, 12.49, 26.63], [2.07, 2.08, 26.6], [8.31, 2.09, 27.36], [0.01, 2.13, 29.34], [1.89, 12.45, 29.56], [0.01, 6.24, 6.85], [2.08, 4.16, 7.2], [2.08, 4.16, 9.17], [0.0, 4.16, 9.9], [2.08, 6.24, 9.91], [8.33, 6.24, 10.63], [0.0, 6.24, 12.62], [2.08, 4.16, 12.8], [0.0, 6.24, 15.35], [2.08, 4.16, 15.53], [2.08, 4.16, 17.52], [0.0, 4.16, 18.25], [2.08, 6.24, 18.25], [0.0, 6.24, 18.99], [0.0, 6.24, 20.98], [2.08, 4.16, 21.16], [0.0, 6.24, 23.71], [2.08, 4.16, 23.89], [2.08, 4.16, 25.89], [8.32, 4.16, 26.6], [2.08, 6.24, 26.59], [0.02, 6.24, 27.36], [8.31, 6.23, 29.33], [2.16, 4.13, 29.75], [0.01, 10.4, 6.85], [2.08, 8.32, 7.2], [2.08, 8.32, 9.17], [0.0, 8.32, 9.9], [2.08, 10.4, 9.91], [8.33, 10.41, 10.63], [0.0, 10.41, 12.62], [2.08, 8.33, 12.8], [0.0, 10.41, 15.35], [2.08, 8.33, 15.53], [2.08, 8.33, 17.52], [0.0, 8.33, 18.25], [2.08, 10.41, 18.25], [0.0, 10.41, 18.99], [0.0, 10.41, 20.98], [2.08, 8.33, 21.16], [0.0, 10.41, 23.71], [2.08, 8.33, 23.89], [2.08, 8.33, 25.89], [8.32, 8.32, 26.59], [2.08, 10.41, 26.61], [8.31, 10.39, 27.36], [8.32, 10.34, 29.33], [2.24, 8.33, 29.75], [4.17, 2.08, 6.85], [6.24, 12.48, 7.2], [6.24, 12.49, 9.17], [4.17, 12.48, 9.9], [6.24, 2.08, 9.91], [4.16, 2.08, 10.63], [4.16, 2.08, 12.62], [6.24, 0.0, 12.8], [4.16, 2.08, 15.35], [6.24, 0.0, 15.53], [6.24, 0.0, 17.52], [4.16, 0.0, 18.25], [6.24, 2.08, 18.25], [4.16, 2.08, 18.99], [4.16, 2.08, 20.98], [6.24, 0.0, 21.16], [4.16, 2.08, 23.71], [6.24, 0.0, 23.89], [6.25, -0.0, 25.89], [4.17, 12.48, 26.57], [6.25, 2.08, 26.59], [4.16, 2.07, 27.33], [4.15, 2.03, 29.3], [5.96, 0.02, 29.84], [4.17, 6.24, 6.85], [6.24, 4.16, 7.2], [6.24, 4.16, 9.17], [4.17, 4.16, 9.9], [6.24, 6.24, 9.91], [4.16, 6.24, 10.63], [4.16, 6.24, 12.62], [6.24, 4.16, 12.8], [4.16, 6.24, 15.35], [6.24, 4.16, 15.53], [6.24, 4.16, 17.52], [4.16, 4.16, 18.25], [6.24, 6.24, 18.25], [4.16, 6.24, 18.99], [4.16, 6.24, 20.98], [6.24, 4.16, 21.16], [4.16, 6.24, 23.71], [6.24, 4.16, 23.89], [6.24, 4.16, 25.89], [4.16, 4.16, 26.6], [6.25, 6.24, 26.61], [4.17, 6.24, 27.35], [4.16, 6.25, 29.32], [6.33, 4.18, 29.65], [4.17, 10.4, 6.85], [6.24, 8.32, 7.2], [6.24, 8.32, 9.17], [4.17, 8.32, 9.9], [6.24, 10.4, 9.91], [4.16, 10.41, 10.63], [4.16, 10.41, 12.62], [6.24, 8.33, 12.8], [4.16, 10.41, 15.35], [6.24, 8.33, 15.53], [6.24, 8.33, 17.52], [4.16, 8.33, 18.25], [6.24, 10.41, 18.25], [4.16, 10.41, 18.99], [4.16, 10.41, 20.98], [6.24, 8.33, 21.16], [4.16, 10.41, 23.71], [6.24, 8.33, 23.89], [6.24, 8.32, 25.89], [4.16, 8.32, 26.6], [6.24, 10.4, 26.58], [4.17, 10.41, 27.34], [4.15, 10.45, 29.31], [6.4, 8.3, 29.68], [4.98, 7.87, 52.74], [2.73, 10.99, 52.72], [6.8, 6.16, 53.67], [0.91, 9.28, 53.68], [5.23, 10.59, 52.14], [2.48, 7.46, 52.15], [7.32, 8.53, 52.0], [0.39, 5.41, 51.99], [4.89, 5.51, 49.76], [2.82, 8.63, 49.77], [6.85, 7.51, 49.58], [0.88, 10.63, 49.58], [5.04, 9.3, 48.36], [2.66, 6.19, 48.35], [7.01, 11.29, 48.21], [0.72, 8.17, 48.19], [4.88, 8.18, 45.96], [2.84, 11.3, 45.94], [6.83, 6.19, 45.81], [0.87, 9.3, 45.79], [5.07, 10.63, 44.54], [2.69, 7.52, 44.55], [7.01, 8.64, 44.39], [0.72, 5.53, 44.4], [4.89, 5.52, 42.14], [2.85, 8.64, 42.14], [6.85, 7.52, 41.99], [0.91, 10.63, 42.0], [5.04, 9.3, 40.74], [2.66, 6.19, 40.73], [7.01, 11.29, 40.6], [0.72, 8.17, 40.58], [4.88, 8.18, 38.34], [2.84, 11.3, 38.32], [6.83, 6.19, 38.19], [0.87, 9.3, 38.18], [5.04, 10.64, 36.95], [2.68, 7.53, 36.93], [6.99, 8.64, 36.77], [0.72, 5.52, 36.79], [4.53, 5.44, 34.55], [3.12, 8.52, 34.51], [6.62, 7.51, 34.36], [1.06, 10.61, 34.37], [5.02, 9.34, 32.84], [2.63, 6.16, 32.85], [6.94, 11.03, 33.63], [0.78, 7.9, 33.73], [4.98, 1.63, 52.74], [2.73, 4.74, 52.72], [6.8, 12.4, 53.67], [0.91, 3.04, 53.68], [5.23, 4.34, 52.14], [2.48, 1.22, 52.15], [7.32, 2.29, 52.0], [0.39, 11.66, 51.99], [4.89, 11.76, 49.76], [2.82, 2.38, 49.77], [6.85, 1.26, 49.58], [0.88, 4.38, 49.58], [5.04, 3.05, 48.36], [2.66, 12.43, 48.35], [7.01, 5.05, 48.21], [0.72, 1.93, 48.19], [4.88, 1.93, 45.96], [2.84, 5.05, 45.94], [6.83, 12.43, 45.81], [0.87, 3.06, 45.79], [5.07, 4.39, 44.54], [2.69, 1.28, 44.55], [7.01, 2.4, 44.39], [0.72, 11.77, 44.4], [4.89, 11.77, 42.14], [2.85, 2.39, 42.14], [6.85, 1.28, 41.99], [0.91, 4.39, 42.0], [5.04, 3.05, 40.74], [2.66, 12.43, 40.73], [7.01, 5.05, 40.6], [0.72, 1.93, 40.58], [4.88, 1.93, 38.34], [2.84, 5.05, 38.32], [6.83, 12.43, 38.19], [0.87, 3.06, 38.18], [5.04, 4.4, 36.94], [2.68, 1.29, 36.95], [6.99, 2.38, 36.74], [0.72, 11.77, 36.77], [4.64, 11.66, 34.54], [3.07, 2.35, 34.55], [6.64, 1.24, 34.31], [1.02, 4.38, 34.37], [5.0, 3.1, 32.88], [2.69, 12.48, 32.96], [6.85, 4.82, 33.77], [0.76, 1.74, 33.55]], "largest_force_eV_per_A": 0.056}, "notes_on_the_results": {"warnings": ["In r²SCAN's narrower gaps the two crystals' bands overlap, so charge that passes between them may make the offsets too small.", "The comparison with measurements had no search of the whole zone, and took every spin–orbit shift from r²SCAN, so it doesn't test how the edges of ZnSb are found here."]}, "run_times": ["structure search with the learned potential PET-MAD and D3 (240 atoms): 423 s on 16 vCPUs (AMD EPYC).", "r²SCAN+rVV10 potentials and edges of a bulk crystal in our DFT code, 2 runs (8 to 16 atoms): 4 to 7 s each on 16 vCPUs (AMD EPYC).", "HSE06 band edges of a bulk crystal in our DFT code, 2 runs (8 to 16 atoms): 23 s each on 16 vCPUs (AMD EPYC).", "r²SCAN+rVV10 relaxation of a slab in our DFT code, 3 runs (96 to 240 atoms): 83 to 1,196 s each on 16 vCPUs (AMD EPYC, Intel Xeon).", "r²SCAN+rVV10 single point of a slab in our DFT code (240 atoms): 482 s on 60 vCPUs (Intel Xeon).", "r²SCAN+rVV10 single point of a slab in our DFT code, 2 runs (96 to 144 atoms): 129 to 158 s each on 16 vCPUs (Intel Xeon).", "HSE06 band edges of BaZrN₂, at listed points and over the zone, in our DFT code (8 atoms): 10 s on 16 vCPUs (AMD EPYC).", "HSE06 band edges of ZnSb, at listed points and over the zone, in our DFT code (16 atoms): 21 s on 16 vCPUs (AMD EPYC)."]}